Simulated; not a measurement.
{"series": "Adsorption of HfCl4 on α-Al₂O₃(1-102)", "what_changes": "how the surface is ended", "about": "These values are gathered from the members' own records, and the series may have further members that aren't given here. A pair of members is compared in the methods that have both. The methods disagree on it if two put it in opposite orders, each by more than any stated margin, and it's otherwise too close to tell if one is within that margin. Signs are counted likewise. A percentage is null where the mean size is within the margin. Agreement between methods doesn't show that they're right.", "quantities": [{"quantity": "adsorption energy, in eV", "methods_and_checks": ["Plane-wave PAW DFT, with one adsorbate in a periodic slab's cell. A learned potential proposed the poses, r²SCAN+rVV10 relaxed the best, and the other functionals took its lowest structure, which they relaxed again on metals and left as it was elsewhere, so another form may be lower in them. Each value is for the lowest structure found in which the adsorbate stays whole, counted from the clean slab and the free adsorbate, and is negative for binding. A member that reacted in every start, or in effect in its lowest structure, is missing. Reactions weren't searched for and no barrier was calculated, so a member with no remark on a lower product may be only metastable too. Members can also differ in their cell, as each one's coverage shows, and unlike surfaces in their slab's thickness and in how fully they're ended."], "members": [{"member": "bare α-Al₂O₃(1-102)", "note": "0.8 per nm²; Hf bonded to the surface's O at 2.10 Å; its class is unchecked against measurements", "r²SCAN+rVV10": -3.63, "rev-vdW-DF2": -3.17, "RPBE-D3": -2.97, "HSE06-D3": -3.96, "ωB97M-V": -3.8}, {"member": "fluorinated α-Al₂O₃(1-102), with 8.2 terminal F and 8.2 bridging F per nm²", "note": "0.8 per nm²; Hf bonded to the surface's F at 2.19 Å, with 1 Hf–Cl bond much stretched, with 2 Al–O and 1 Al–F bonds of the slab opened; counted from a metastable form of the clean slab; the search also met a lower product of a reaction, at -2.08 eV in r²SCAN+rVV10; its class is unchecked against measurements; its own record has a doubt", "r²SCAN+rVV10": -1.85, "rev-vdW-DF2": -1.48, "RPBE-D3": -1.29, "HSE06-D3": -1.86, "ωB97M-V": -1.91}, {"member": "hydroxylated α-Al₂O₃(1-102), with 4.1 terminal OH and 4.1 bridging OH per nm²", "note": "0.8 per nm²; Hf bonded to the surface's O at 2.18 Å, hydrogen-bonded, with 1 Al–O and 1 O–H bonds of the slab opened; counted from a metastable form of the clean slab; its class is unchecked against measurements", "r²SCAN+rVV10": -3.79, "rev-vdW-DF2": -3.19, "RPBE-D3": -2.94, "HSE06-D3": -4.1, "ωB97M-V": -3.99}], "agreement": {"margin": 0.05, "all methods": {"on_each_member's_sign": {"agree": 3, "disagree": 0}, "on_each_pair's_order": {"agree": 2, "disagree": 0, "too_close_to_tell": 1}}, "rev-vdW-DF2 against r²SCAN+rVV10": {"on_each_member's_sign": {"agree": 3, "disagree": 0}, "on_each_pair's_order": {"agree": 2, "disagree": 0, "too_close_to_tell": 1}, "mean_difference": 0.477, "mean_absolute_difference_as_percent_of_the_mean_size": 15.4, "mean_absolute_difference_in_changes_between_members_as_percent_of_their_mean_size": 11.9}, "RPBE-D3 against r²SCAN+rVV10": {"on_each_member's_sign": {"agree": 3, "disagree": 0}, "on_each_pair's_order": {"agree": 2, "disagree": 0, "too_close_to_tell": 1}, "mean_difference": 0.69, "mean_absolute_difference_as_percent_of_the_mean_size": 22.3, "mean_absolute_difference_in_changes_between_members_as_percent_of_their_mean_size": 14.9}, "HSE06-D3 against r²SCAN+rVV10": {"on_each_member's_sign": {"agree": 3, "disagree": 0}, "on_each_pair's_order": {"agree": 3, "disagree": 0}, "mean_difference": -0.217, "mean_absolute_difference_as_percent_of_the_mean_size": 7.0, "mean_absolute_difference_in_changes_between_members_as_percent_of_their_mean_size": 16.5}, "ωB97M-V against r²SCAN+rVV10": {"on_each_member's_sign": {"agree": 3, "disagree": 0}, "on_each_pair's_order": {"agree": 3, "disagree": 0}, "mean_difference": -0.143, "mean_absolute_difference_as_percent_of_the_mean_size": 4.6, "mean_absolute_difference_in_changes_between_members_as_percent_of_their_mean_size": 7.2}}}]}